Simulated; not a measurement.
{"property": "segregation of a dopant, solute or vacancy to a planar fault", "host": "GaP", "host_structure": "zinc-blende", "fault": "intrinsic stacking fault on (1 1 1)", "guest": "Te on a site of P, at a charge of +1", "series": ["Guests on sites of P at the intrinsic stacking fault on (1 1 1) in zinc-blende GaP"], "definition": "A segregation energy is that of the cell with the guest at a site, less that with it at the reference, 12.2 Å from the fault's middle. A negative one means that the fault binds the guest. The cell has a uniform background of opposite charge, and no free carriers. The record is for this charge alone, which needn't be the stable one. The fault is polar: in r²SCAN an electron's potential energy steps by −0.003 eV across it, as the height rises towards the cation face. So a positive guest lies 0.003 eV higher anywhere above the fault, until free carriers screen the step. Its energies are shifted to count from the crystal on the other side, with the repeated cell's own field taken out. Every method takes r²SCAN's step, so they agree more than they otherwise would. ", "method": "r²SCAN in VASP 6.6.1, with plane waves and PAW, in a fixed periodic cell of 192 sites, in which the faults lie 25 Å apart and the guest 13.4 Å from its images. The learned potential PET-MAD, which knows no charge, relaxed 24 starts, with the guest or its neighbours pushed off each site. r²SCAN relaxed every atom, from each ideal site, shaken and without symmetry. It took the PAW files P, Ga and Te_GW, and our own optimiser moved the atoms. Any Bader charges are critic2's, on VASP's grid, and any moments are within the PAW spheres. The plane waves had a cutoff of 350 eV, with Gaussian smearing of 0.01 eV, and energies are taken to zero width. The k-mesh was 2×2×1, shifted off Γ. Each final structure was run with and without spin, unless it had closed shells and a gap of over 0.4 eV, and the lower state kept. HSE06 and PBEsol repeated the main sites as single points on r²SCAN's structures, at 350 and 350 eV. The structures were scaled by 1.001 for PBEsol, which brings the pure host to that functional's own volume. HSE06 began from r²SCAN's spin, at the one k-point (¼, ¼, ¼) and with a coarser grid for the orbitals, and its energies add r²SCAN's change from those to its own mesh and grid. There is no spin–orbit coupling, and no vibration or temperature. Neighbours are listed out to 2.89 Å, or to 1.22 times the nearest one's distance if that is more. The clean fault's and the perfect crystal's values are from smaller cells, with their own meshes and cutoffs. VASP's warning BRMIX is harmless where it comes from starting a charged cell with neutral atoms' densities.", "known_errors": "No segregation energy has been checked against a measurement. Wider or longer cells moved ten guests' energies by 0.003 eV (3%) on average, and at most by 0.019. A search with about three times the starts, and harder shakes, changed one of 32 cases drawn at random by over 0.01 eV: an interstitial H, by 0.08. None of those guests had a lone pair. Any checks and tests that are quoted were made in another program, our DFT code, on like cells. On 33 cases in semiconductors, the two programs' segregation energies differed on average by 0.005 eV (2%) in r²SCAN and 0.004 (2%) in HSE06, and at most by 0.04 of 1.5 eV.", "segregation_energy_on_the_site_nearest_the_fault's_middle_eV": {"r2SCAN": -0.048, "HSE06": -0.039, "PBEsol": -0.043}, "agreement": "The methods agree on the sign. They span 0.009, or 21% of their mean size.", "sites": [{"height_ang": -0.4, "segregation_energy_eV": {"r2SCAN": -0.048, "HSE06": -0.039, "PBEsol": -0.043}, "r2SCAN": {"without_the_guest": {"stacking": "hexagonal", "neighbours_ang": "3 Ga at 2.369, 1 Ga at 2.377"}, "neighbours_ang": "3 Ga at 2.649, 1 Ga at 2.654", "move_off_the_site_ang": 0.01, "bader_charge_e": -0.5, "gap_on_a_mesh_that_misses_the_band_edges_eV": 1.98}}, {"height_ang": 2.78, "segregation_energy_eV": {"r2SCAN": -0.038, "HSE06": -0.033, "PBEsol": -0.033}, "r2SCAN": {"without_the_guest": {"stacking": "hexagonal", "neighbours_ang": "3 Ga at 2.368, 1 Ga at 2.377"}, "neighbours_ang": "3 Ga at 2.646, 1 Ga at 2.657", "move_off_the_site_ang": 0.01, "bader_charge_e": -0.5, "gap_on_a_mesh_that_misses_the_band_edges_eV": 1.99}}, {"height_ang": -3.57, "segregation_energy_eV": {"r2SCAN": -0.011}, "r2SCAN": {"without_the_guest": {"stacking": "cubic", "neighbours_ang": "4 Ga at 2.368"}, "neighbours_ang": "4 Ga at 2.647", "move_off_the_site_ang": 0.01, "bader_charge_e": -0.5, "gap_on_a_mesh_that_misses_the_band_edges_eV": 1.98}}, {"height_ang": 5.93, "segregation_energy_eV": {"r2SCAN": -0.002}, "r2SCAN": {"without_the_guest": {"stacking": "cubic", "neighbours_ang": "4 Ga at 2.367"}, "neighbours_ang": "4 Ga at 2.645", "move_off_the_site_ang": 0.0, "bader_charge_e": -0.5, "gap_on_a_mesh_that_misses_the_band_edges_eV": 1.99}}, {"height_ang": -9.88, "segregation_energy_eV": {"r2SCAN": 0.0}, "r2SCAN": {"without_the_guest": {"stacking": "cubic", "neighbours_ang": "4 Ga at 2.367"}, "neighbours_ang": "4 Ga at 2.645", "move_off_the_site_ang": 0.0, "bader_charge_e": -0.5, "gap_on_a_mesh_that_misses_the_band_edges_eV": 2.0}}, {"height_ang": 12.24, "role": "the reference", "stands_at_eV": 0.003, "r2SCAN": {"without_the_guest": {"stacking": "cubic", "neighbours_ang": "4 Ga at 2.367"}, "neighbours_ang": "4 Ga at 2.645", "move_off_the_site_ang": 0.0, "bader_charge_e": -0.5, "gap_on_a_mesh_that_misses_the_band_edges_eV": 2.0}}], "clean_fault_r2SCAN": {"energy_mJ_per_m2": 45.1, "expansion_along_the_normal_ang": 0.031, "volume_for_each_site_ang3": 20.44}, "perfect_crystal_r2SCAN": {"space_group": "F-43m (216)", "unstrained_cell_to_which_the_indices_refer": {"a_ang": 5.466, "b_ang": 5.466, "c_ang": 5.466, "alpha": 90.0, "beta": 90.0, "gamma": 90.0}, "bulk_modulus_at_fixed_shape_and_sites_GPa": 91, "unstrained_gap_on_its_own_denser_mesh_eV": 1.9}, "structures_r2SCAN": {"about": "The atoms are those nearest the guest, in Å from it, with z along the fault's normal.", "cell_ang": [[11.596, -6.695, 0.0], [0.0, 13.39, 0.0], [0.0, 0.0, 25.28]], "at_a_height_of_-0.4_ang": ["Te 0.000 0.000 0.000", "Ga 2.157 1.245 0.902", "Ga 0.000 -2.491 0.902", "Ga -2.157 1.245 0.902", "Ga 0.000 0.000 -2.654", "P 1.952 3.395 0.006", "P 3.916 -0.007 0.006", "P -1.964 -3.388 0.006", "P 1.964 -3.388 0.006", "P -3.916 -0.006 0.006", "P -1.952 3.395 0.006", "P 1.968 1.136 -3.204", "P 0.000 -2.272 -3.204", "P -1.967 1.136 -3.204", "P 1.957 1.130 3.235", "P 0.000 -2.259 3.235", "P -1.957 1.130 3.235", "Ga 0.000 0.001 3.970"], "at_the_reference": ["Te 0.000 0.000 0.000", "Ga -2.156 -1.245 0.890", "Ga 0.000 2.490 0.890", "Ga 2.156 -1.245 0.889", "Ga 0.001 0.000 -2.648", "P 1.963 3.388 -0.004", "P 3.915 0.006 -0.004", "P 1.952 -3.394 -0.004", "P -1.952 -3.394 -0.004", "P -3.916 0.007 -0.004", "P -1.963 3.388 -0.004", "P 0.000 -2.271 -3.197", "P -1.967 1.136 -3.196", "P 1.968 1.136 -3.197", "P -1.951 -1.127 3.213", "P 0.001 2.255 3.213", "P 1.954 -1.127 3.213"]}, "run_times": ["r²SCAN relaxation of the perfect crystal, in VASP (2 atoms): 101 s on 16 vCPUs (AMD EPYC).", "r²SCAN relaxation of a fault, with single points of it and of the perfect crystal, in VASP, 2 runs (16 to 28 atoms): 379 to 705 s each on 32 vCPUs (AMD EPYC).", "a search of a guest's sites and forms on the learned potential PET-MAD (192 atoms): 121 s on 16 vCPUs (AMD EPYC).", "r²SCAN runs of the wide cell without a guest, in VASP, 2 runs (192 atoms): 508 to 2,044 s each on 32 vCPUs (AMD EPYC, Intel Xeon).", "r²SCAN relaxation and single point of a guest at one site, in VASP, 6 runs (192 atoms): 1,238 to 2,411 s each on 32 vCPUs (AMD EPYC, Intel Xeon).", "HSE06 single points on r²SCAN's structures, in VASP, 3 runs (192 atoms): 1,687 to 1,989 s each on 32 vCPUs (AMD EPYC).", "PBEsol search for the perfect crystal's volume, in VASP (2 atoms): 11 s on 16 vCPUs (AMD EPYC).", "PBEsol single points on r²SCAN's structures, in VASP, 3 runs (192 atoms): 206 to 350 s each on 32 vCPUs (AMD EPYC)."]}